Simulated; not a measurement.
{"property": "nucleation of a metal on a surface: a small cluster, flat against heaped", "metal": "Ta", "atoms": 2, "substrate": "α-cristobalite SiO₂(101) with 2.4 OSiMe₃ and 2.4 OH per nm²", "series": ["Ta clusters on α-cristobalite SiO₂(101) with 2.4 OSiMe₃ and 2.4 OH per nm², by the number of atoms", "Clusters of 2 atoms on α-cristobalite SiO₂(101) with 2.4 OSiMe₃ and 2.4 OH per nm², by the metal", "Clusters of 2 Ta atoms, by the substrate"], "slab": "The slab was cut from the bulk crystal, with two sheets of tetrahedra. Its lowest layers are held at the bulk's places, and their cut bonds are capped with H. Its top was annealed with the learned potential PET-MAD-S 1.6, and r²SCAN+rVV10 then chose among several forms. SiMe₃ took the place of H in half of the silanols. Its cell has 160 atoms. The groups are crowded, and this is one of several ways to place them.", "method": "Plane-wave PAW DFT, with a dipole correction, a 2×2 k-mesh and 0.03 eV of Gaussian smearing, from which the energies are extrapolated to none. r²SCAN+rVV10 (cutoff 570 eV) chose the structures. PBEsol (510 eV) and rev-vdW-DF2 (510 eV) relaxed those again wherever they give a value, with no wider search. All are on r²SCAN+rVV10's lattice. HSE06+D3(BJ) (510 eV) gives single points on r²SCAN+rVV10's structures. In the DFT code each final energy had a search for lower electronic states with collinear spins, which doesn't try every magnetic order. There is no spin–orbit, zero-point or thermal term, and no vibrations were calculated. The free atom is in each method's lowest state, which needn't be the real atom's.", "search": "The learned potentials PET-MAD-S v1.6.0 and PET-OMat-S v1.0.0 (with D3) and a third one relaxed 406 random, grown and altered starts, some of them as deep as the lone adatom, and any that split or came within 4.3 Å of its periodic image was dropped. r²SCAN+rVV10 at 450 eV on a 1×1 k-mesh shifted off Γ began to relax 35 of their low structures, and went on with 10, of which 4 had the full settings. A potential also chose some of the relaxations' steps, but every structure here ends on DFT's own forces (at most 0.06 eV/Å, or 0.08 in the other relaxed methods).", "definitions": "A cluster is heaped if an atom sits on top of others, or stands over 1.2 Å above one and clearly further from the slab, so an upright one counts. Any other is called flat, and can be tilted, puckered or even three-dimensional. Either may be a saddle. One under which a bond of the slab has parted counts apart, as reacted. Reactions, alloying and defects weren't searched for. But for their difference, the energies are of the lower of flat and heaped, and a positive binding is a gain.", "known_errors": "This method missed our own marks against measurements. In r²SCAN+rVV10, dimers' binding on metals had a median error of 47% (0.09 eV; always guessing the measured median gives 34%), too strong in 6 of 14, with the right sign in 10 of 11 changes over 0.1 eV. Lone atoms' binding, nearly all on metals, had a median error of 26% (0.53 eV; always guessing the measured median gives 15%), too strong in 21 of 26, with the right sign in 48 of 62 changes over 0.1 eV. Whether the flat cluster of six is the lower gave the observed wetting in 50 of 59 pairs, and wrongly said 'wets' in 9 and 'does not wet' in 0, while guessing that metals alone are wetted gets 50. No nitride, silica or passivated face was among these. A search of twice the effort from another seed, on 25 random pairs of this sort, ended over 0.1 eV lower for 8 of 129 structures and as much higher for 1 (by at most 1.2 eV, or 11% of that one's binding against free atoms). It found 6 forms that the first hadn't, and missed 3. With a denser mesh (and a metal one layer thicker) or a wider sheet, the binding per atom of 12 clusters of four against free atoms moved by at most 0.09 eV (2%). Heaped less flat moved by at most 0.11 eV (10% of its mean size), but for one case whose new search missed the lowest heap, by 2.0 eV.", "doubts": ["Some of these results are doubtful; see the notes after them."], "note": "Its flat form's atoms differ in height by 1.0 Å, so that form isn't a level layer.", "energies_eV": {"heaped less flat, for the whole cluster (positive if flat is lower)": {"r²SCAN+rVV10": 0.89, "rev-vdW-DF2": 0.58, "HSE06+D3(BJ)": 0.77}, "binding per atom, against lone adatoms": {"r²SCAN+rVV10": 2.31, "rev-vdW-DF2": 2.5, "HSE06+D3(BJ)": 2.09}, "binding of the last atom, against a lone adatom": {"r²SCAN+rVV10": 4.62, "rev-vdW-DF2": 5.0, "HSE06+D3(BJ)": 4.17}, "energy per atom over the bulk metal": {"r²SCAN+rVV10": 5.16, "rev-vdW-DF2": 5.09}, "binding per atom, against free atoms": {"r²SCAN+rVV10": 3.15, "rev-vdW-DF2": 3.17, "HSE06+D3(BJ)": 2.94}}, "agreement_on_the_sign": {"heaped less flat, for the whole cluster (positive if flat is lower)": "all 3 methods agree", "binding per atom, against lone adatoms": "all 3 methods agree"}, "changes_of_form": ["In PBEsol the flat cluster reacted with the surface."], "reacted_over_the_lowest_intact_in_r²SCAN+rVV10_eV": -3.61, "structures_in_r²SCAN+rVV10": {"surface_cell_ang": [[12.86, 0.0], [-2.05, 12.69]], "flat": {"shape": "a line", "raised_atoms": 0, "distances_between_neighbours_ang": [2.33], "each_atom's_nearest_in_the_slab_ang": ["H 1.96, O 2.17", "O 2.22"], "heights_over_the_clean_slab's_highest_atom_but_H_ang": [-1.71, -2.69], "largest_move_of_a_slab_atom_but_H_ang": 1.1, "bader_charge_e": 1.13, "atoms'_Hirshfeld_moments_muB": [-1.0, 1.0], "moment_of_the_cell_muB": 0.0, "highest_filled_and_lowest_empty_level_on_the_mesh_from_the_vacuum_eV": [-2.88, -1.7], "binding_within_the_cluster_lifted_off_and_frozen_eV": 3.9, "binding_of_that_frozen_cluster_to_the_slab_eV": 2.4, "distance_to_its_periodic_image_ang": 11.0, "atoms_from_its_middle_ang": ["Ta -0.56 0.90 0.49", "Ta 0.56 -0.90 -0.49"], "nearest_slab_atoms_ang": ["H 1.31 1.39 0.81", "O -1.12 2.19 -1.16", "O 0.65 -0.54 -2.68", "H -2.66 -0.21 0.36", "C 1.31 2.54 1.03", "H -3.07 1.56 0.28", "Si -0.33 0.91 -2.16", "O -0.39 -2.84 -2.09", "H 0.85 3.20 0.30", "C -3.25 0.62 0.81", "O 3.10 -1.71 -1.13", "H -2.98 0.73 1.87", "H -0.89 3.13 -1.25", "H 0.96 2.77 2.04", "Si 0.49 -2.05 -3.22", "H 3.56 -0.93 -0.82"]}, "heaped": {"shape": "a line", "raised_atoms": 1, "distances_between_neighbours_ang": [2.21], "each_atom's_nearest_in_the_slab_ang": ["H 2.72, H 2.76, H 2.92, H 3.03, H 3.12", "H 2.18, O 2.28, H 2.31, C 2.58"], "heights_over_the_clean_slab's_highest_atom_but_H_ang": [-0.48, -1.9], "largest_move_of_a_slab_atom_but_H_ang": 1.9, "bader_charge_e": 0.33, "atoms'_Hirshfeld_moments_muB": [0.8, 0.9], "moment_of_the_cell_muB": 2.0, "highest_filled_and_lowest_empty_level_on_the_mesh_from_the_vacuum_eV": [-3.01, -1.8], "binding_within_the_cluster_lifted_off_and_frozen_eV": 4.0, "binding_of_that_frozen_cluster_to_the_slab_eV": 1.4, "distance_to_its_periodic_image_ang": 11.3, "atoms_from_its_middle_ang": ["Ta 0.84 0.03 0.71", "Ta -0.84 -0.03 -0.71"], "nearest_slab_atoms_ang": ["H -1.33 -2.00 0.11", "O -0.92 1.83 -2.02", "H -2.86 -1.12 -0.50", "C -2.43 -1.84 0.23", "H 1.89 -0.85 -1.64", "H 0.43 2.72 0.20", "H -0.56 2.67 -1.70", "H 2.96 1.87 1.54", "O -0.22 -0.03 -3.59", "H -2.59 -1.45 1.24", "H 3.88 0.01 0.03", "Si -0.94 1.41 -3.62"]}, "reacted": {"shape": "a line", "distances_between_neighbours_ang": [2.42], "each_atom's_nearest_in_the_slab_ang": ["H 1.82, H 1.86, C 2.22, O 2.37, O 2.40", "H 1.93, H 1.93, H 1.99, O 2.04, C 2.33"], "heights_over_the_clean_slab's_highest_atom_but_H_ang": [-1.64, -1.69], "slab_bonds_parted": {"C–H": 1, "H–O": 1}, "largest_move_of_a_slab_atom_but_H_ang": 1.39, "bader_charge_e": 2.5, "atoms'_Hirshfeld_moments_muB": [-0.8, 0.8], "moment_of_the_cell_muB": 0.0, "highest_filled_and_lowest_empty_level_on_the_mesh_from_the_vacuum_eV": [-2.88, -1.71], "distance_to_its_periodic_image_ang": 10.4, "atoms_from_its_middle_ang": ["Ta -0.29 1.18 0.02", "Ta 0.29 -1.18 -0.02"], "nearest_slab_atoms_ang": ["H 0.38 0.20 -1.37", "H -0.60 -0.07 1.37", "H -1.61 -1.40 -0.25", "O 1.51 -1.91 -1.48", "C 0.92 2.26 1.54", "C -1.60 -2.52 0.17", "O -1.88 1.68 -1.66", "O 1.28 2.62 -1.09", "H -1.24 -2.58 1.21", "H 2.60 -1.78 0.77", "H 2.57 -0.03 0.36", "H -1.16 -3.30 -0.46", "H 0.17 2.81 2.12", "H -2.59 2.20 -1.24", "H 1.50 1.65 2.24", "C 3.09 -0.82 0.94", "Si 1.91 3.26 0.39", "H -3.03 2.69 0.54", "Si 1.51 -2.13 -3.04"]}}, "states_in_HSE06+D3(BJ)": {"flat": {"moment_of_the_cell_muB": 0.0, "highest_filled_and_lowest_empty_level_on_the_mesh_from_the_vacuum_eV": [-3.07, -1.43]}, "heaped": {"moment_of_the_cell_muB": 2.0, "highest_filled_and_lowest_empty_level_on_the_mesh_from_the_vacuum_eV": [-3.18, -1.52]}, "clean slab": {"band_edges_from_the_vacuum_on_a_2x2_mesh_through_Gamma_eV": [-7.51, -0.78]}, "D3's_part_of_heaped_less_flat_which_can_jump_with_coordination_eV": 0.17}, "lone_adatom": {"binding_against_the_free_atom_eV": {"r²SCAN+rVV10": 0.84, "PBEsol": 0.85, "rev-vdW-DF2": 0.66, "HSE06+D3(BJ)": 0.86}, "in_r²SCAN+rVV10": {"each_atom's_nearest_in_the_slab_ang": ["O 2.26"], "heights_over_the_clean_slab's_highest_atom_but_H_ang": [-1.78], "largest_move_of_a_slab_atom_but_H_ang": 0.27, "bader_charge_e": 0.21, "atoms'_Hirshfeld_moments_muB": [2.8], "moment_of_the_cell_muB": 3.0, "highest_filled_and_lowest_empty_level_on_the_mesh_from_the_vacuum_eV": [-3.28, -2.06]}}, "free_atom's_unpaired_electrons": {"r²SCAN+rVV10": 3.0, "PBEsol": 3.0, "rev-vdW-DF2": 3.0, "HSE06+D3(BJ)": 3.0}, "bulk_metal_cohesive_energy_eV": {"r²SCAN+rVV10": 8.3, "PBEsol": 8.93, "rev-vdW-DF2": 8.26}, "clean_slab_in_r²SCAN+rVV10": {"band_edges_from_the_vacuum_on_a_2x2_mesh_through_Gamma_eV": [-6.86, -0.93]}, "notes_on_the_results": {"doubts": ["The lone adatom lies 1.8 Å below the slab's highest atom but H, and so in the surface or a hollow of it.", "Under the flat cluster, a slab atom over 4.5 Å away moved by 0.8 Å, so its energy may include a change of the surface itself.", "An atom of the flat cluster lies 2.7 Å below the slab's highest atom but H, and so in the surface or a hollow of it.", "Under the heaped cluster, a slab atom over 4.5 Å away moved by 1.8 Å, so its energy may include a change of the surface itself.", "An atom of the heaped cluster lies 1.9 Å below the slab's highest atom but H, and so in the surface or a hollow of it.", "With 1 and 2 Ta a reacted structure lies lower in r²SCAN+rVV10, so the intact ones that the energies use are only metastable."]}, "run_times": ["relaxations with a learned potential, and not DFT, 6 runs (161 to 162 atoms): 1 to 23 s each on one shared H100.", "search for a cluster's structures on the learned potential PET-MAD-S v1.6.0, 2 runs (161 to 162 atoms): 1,548 to 1,790 s each on 8 vCPUs (AMD EPYC, Intel Xeon).", "search for a cluster's structures on the learned potential PET-OMat-S v1.0.0, 2 runs (161 to 162 atoms): 838 to 1,435 s each on 8 vCPUs (Intel Xeon).", "r²SCAN+rVV10 points of a first look at a cluster, in the DFT code, 20 runs (161 to 162 atoms): 17 to 34 s each on one H100.", "r²SCAN+rVV10 points of a first look at a cluster (first steps chosen on PET-MAD-S v1.6.0, corrected to them), in the DFT code, 12 runs (161 to 162 atoms): 24 to 50 s each on one H100.", "r²SCAN+rVV10 points of a first look at a cluster (first steps chosen on PET-OMat-S v1.0.0, corrected to them), in the DFT code, 13 runs (161 to 162 atoms): 23 to 50 s each on one H100.", "r²SCAN+rVV10 points that relax a cluster (first steps chosen on PET-OMat-S v1.0.0, corrected to them), in the DFT code, 5 runs (161 to 162 atoms): 45 to 88 s each on one H100.", "r²SCAN+rVV10 points that relax a cluster (first steps chosen on PET-MAD-S v1.6.0, corrected to them), in the DFT code, 3 runs (161 to 162 atoms): 30 to 70 s each on one H100.", "r²SCAN+rVV10 points that relax a cluster, in the DFT code, 7 runs (161 to 162 atoms): 14 to 25 s each on one H100.", "r²SCAN+rVV10 points that relax a cluster, with the search for lower states (first steps chosen on PET-OMat-S v1.0.0, corrected to them), in the DFT code (162 atoms): 45 s on one H100.", "r²SCAN+rVV10 points that relax a cluster, with the search for lower states, in the DFT code, 6 runs (161 to 162 atoms): 29 to 154 s each on one H100.", "r²SCAN+rVV10 points that relax a cluster, with the search for lower states (first steps chosen on PET-MAD-S v1.6.0, corrected to them), in the DFT code, 2 runs (161 to 162 atoms): 54 to 57 s each on one H100.", "search for a cluster's structures at the lone adatom's depth, on the learned potential PET-MAD-S v1.6.0, 3 runs (162 atoms): 351 to 522 s each on 16 vCPUs (AMD EPYC, Intel Xeon).", "search for a cluster's structures at the lone adatom's depth, on the learned potential PET-OMat-S v1.0.0, 3 runs (162 atoms): 482 to 634 s each on 16 vCPUs (AMD EPYC, Intel Xeon).", "PBEsol points that relax a cluster, with the search for lower states (first steps chosen on PET-OMat-S v1.0.0, corrected to them), in the DFT code (162 atoms): 96 s on one H100.", "rev-vdW-DF2 points that relax a cluster, with the search for lower states (first steps chosen on PET-OMat-S v1.0.0, corrected to them), in the DFT code (162 atoms): 75 s on one H100.", "HSE06+D3(BJ) single point of a cluster on its slab, with the search for lower states, in the DFT code, 3 runs (161 to 162 atoms): 82 to 177 s each on one H100.", "r²SCAN+rVV10 single points of a cluster lifted off its slab, with the search for lower states, in the DFT code, 2 runs (2 atoms): 13 to 15 s each on one H100.", "PBEsol points that relax a cluster, with the search for lower states, in the DFT code, 2 runs (161 to 162 atoms): 47 to 62 s each on one H100.", "rev-vdW-DF2 points that relax a cluster, with the search for lower states, in the DFT code, 2 runs (161 to 162 atoms): 46 to 53 s each on one H100.", "r²SCAN+rVV10 relaxation of a clean slab (160 atoms): 491 s on 16 vCPUs (Intel Xeon).", "test of whether clusters break a slab's bonds, on the learned potential PET-MAD-S v1.6.0 (164 atoms): 697 s on 4 vCPUs (AMD EPYC).", "test of whether clusters break a slab's bonds, on the learned potential PET-OMat-S v1.0.0 (164 atoms): 600 s on 4 vCPUs (AMD EPYC).", "drawing of a cluster's random starts, 14 runs (161 to 166 atoms): 3 to 4 s each on 4 vCPUs (AMD EPYC).", "PBEsol relaxation of a clean slab, 2 runs (160 atoms): 266 to 339 s each on 16 vCPUs (Intel Xeon).", "rev-vdW-DF2 relaxation of a clean slab, 2 runs (160 atoms): 228 to 1,029 s each on 16 vCPUs (AMD EPYC, Intel Xeon).", "r²SCAN+rVV10 single point of a clean slab, with the search for lower states, in the DFT code (160 atoms): 132 s on 16 vCPUs (AMD EPYC).", "r²SCAN+rVV10 states of a free atom in the DFT code (1 atoms): 64 s on 8 vCPUs (AMD EPYC).", "r²SCAN+rVV10 relaxation of a bulk metal in the DFT code (1 atoms): 18 s on 8 vCPUs (AMD EPYC).", "r²SCAN+rVV10 single point of a clean slab, for its band edges, in the DFT code (160 atoms): 9 s on one H200.", "PBEsol single point of a clean slab, with the search for lower states, in the DFT code (160 atoms): 150 s on 16 vCPUs (AMD EPYC).", "PBEsol states of a free atom in the DFT code (1 atoms): 22 s on 8 vCPUs (AMD EPYC).", "PBEsol relaxation of a bulk metal in the DFT code (1 atoms): 12 s on 8 vCPUs (AMD EPYC).", "rev-vdW-DF2 single point of a clean slab, with the search for lower states, in the DFT code (160 atoms): 121 s on 16 vCPUs (AMD EPYC).", "rev-vdW-DF2 states of a free atom in the DFT code (1 atoms): 44 s on 8 vCPUs (AMD EPYC).", "rev-vdW-DF2 relaxation of a bulk metal in the DFT code (1 atoms): 13 s on 8 vCPUs (AMD EPYC).", "HSE06+D3(BJ) single point of a clean slab, with the search for lower states, in the DFT code (160 atoms): 59 s on one H200.", "HSE06+D3(BJ) states of a free atom in the DFT code (1 atoms): 63 s on 8 vCPUs (AMD EPYC).", "HSE06+D3(BJ) single point of a clean slab, for its band edges, in the DFT code (160 atoms): 12 s on one H200."]}